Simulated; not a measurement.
{"formula": "Ra3SrZn2W2O12", "space_group": "R3m", "property": "Bader charges", "method": {"name": "r²SCAN, with Bader's analysis of the density", "program": "our DFT code", "known_error": "In our tests on over 100 crystals, our DFT code's and VASP's mean charges of an element differed by 0.01 e in the median, and by about 0.3 e at most, in perchlorates, where our DFT code's match a calculation with all the electrons."}, "notes": ["A Bader charge is not an oxidation state: in a salt it's usually smaller, and in an alloy it also counts how the atoms share the space.", "Our own script averages the atoms' charges, and gives any maximum of the density on a bond between two like atoms of a non-metal or metalloid to those atoms.", "The values leave out spin–orbit coupling.", "The remaining notes are on the crystal's structure and ground state.", "Nearly all the compounds of Ra from which the hull is built are copies of like elements' compounds, so a missing competing phase is likelier than usual.", "In a wide-gap oxide of Ti, V, Nb, Ta, Mo or W, the gap in r²SCAN is typically 0 to 15% below the measured edge of absorption, by our tests."], "values": {"mean_charges_e": {"Ra": 1.64, "Sr": 1.67, "Zn": 1.39, "W": 3.07, "O": -1.29}, "mean_basin_volumes_Å3": {"Ra": 23.2, "Sr": 16.9, "Zn": 9.0, "W": 8.5, "O": 12.6}}, "structure": {"cell": {"a": 5.784, "c": 28.283}, "sites": [["Ra", "3a", 0, 0, 0], ["Ra", "3a", 0, 0, 0.2499], ["Ra", "3a", 0, 0, 0.4997], ["Sr", "3a", 0, 0, 0.7496], ["Zn", "3a", 0, 0, 0.3754], ["Zn", "3a", 0, 0, 0.8739], ["W", "3a", 0, 0, 0.1236], ["W", "3a", 0, 0, 0.6263], ["O", "9b", 0.1571, 0.8429, 0.5864], ["O", "9b", 0.1578, 0.8422, 0.0849], ["O", "9b", 0.174, 0.826, 0.8293], ["O", "9b", 0.1775, 0.8225, 0.333]], "relaxed_in": "r²SCAN", "starting_structure": "a guess, made by putting other elements into another crystal's structure, with its cell estimated from like compounds, by learned potentials and a fit to DFT's volumes"}, "ground_state": {"method": "r²SCAN", "program": "our DFT code", "energy_above_hull_meV_per_atom": 31, "magnetic_order": "none"}, "run_times": {"this_property": ["Our DFT code, r²SCAN single point with Bader charges (20 atoms, 196 k-points): 98 s on 4 vCPUs (Intel Xeon)."]}}